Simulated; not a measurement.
{"material": "Fm-3m MnS(100) on Fm-3m LaN(100)", "family": "junctions of semiconductors and insulators", "design": {"substrate": "LaN", "film": "MnS", "fit": 1}, "method": "One abrupt interface between two stoichiometric slabs in vacuum, at 0 K, with the film strained to the substrate. Indices are on the axes of each space group's standard setting. Each crystal was relaxed beforehand in r²SCAN+rVV10 in VASP. The learned potential PET-MAD ranked its faces and endings, and with D3 chose the arrangement, and but for magnetic metals and some other magnets set the film's thinning and inner displacements and each slab's far face, which DFT holds as they are. r²SCAN+rVV10 in our DFT code (PAW, 480 eV, dipole correction) relaxed up to 6 Å on each side of the interface, and the same atoms of each slab alone, for up to three pairs of endings. The values are those of the pair with the highest work of separation less the cost of its two cuts, which is the potential's less what the bare slabs gain in DFT. Band edges are those of the unstrained bulk crystals in HSE06, plus any spin–orbit shift from r²SCAN in VASP, lined up by the atoms' potentials in each slab's middle, and followed to the interface along any field there.", "check_against_measurements": {"summary": "The valence offsets were compared with published measurements on 103 pairs, whatever face was measured, and the conduction offsets on 40, many of them derived from measured gaps. They were 0.91 and 0.93 eV off (root mean square). Half of the valence offsets were within 0.38 eV, but 19 missed by over 1 eV, and the worst by 3.9 eV. Sorted afterwards, those with a face that is said to be made neutral by a partly filled plane, or with a warning of a field, did no better than predicting no change, and those with a gap of over 6 eV were about 1.2 eV off. The work and the dipole are unchecked. About a fifth of the library was added after this comparison: most of its magnets, ordered alloys and semimetals, every crystal of over 24 atoms, and those with Pr, Nd or a noble gas.", "properties": {"valence offset": {"bar": "missed, with a mean error in a change of 0.92 eV, against a bar of 0.35 and 1.76 for predicting no change", "least_change_taken_as_resolved": "0.95 eV"}, "conduction offset": {"bar": "missed, with a mean error in a change of 0.70 eV, against a bar of 0.35 and 1.42 for predicting no change", "least_change_taken_as_resolved": "0.95 eV"}}}, "known_limit": "Our DFT code often warns that a k-mesh, which is shifted off Γ, lacks the crystal's symmetry. For 107 bulk crystals with that warning, the HSE06 gaps were within 0.1 eV of VASP's. Its effect on the slabs is untested.", "warnings": ["HSE06 can miss a magnet's gap by over 1 eV. It makes those of iron(III)'s and chromium(III)'s oxides too wide, and those of manganese(II)'s compounds too narrow.", "Nothing tests how far the two crystals would react in time, or whether this interface could be grown. Other faces, endings or oxygen contents can give very different values."], "caution": "Some of these results are doubtful; see the notes after them.", "substrate": {"formula": "LaN", "space_group": "Fm-3m", "lattice_lengths_A": [5.29, 5.29, 5.29], "face": "(100)", "cells_in_the_ending": 1, "outer_planes_before_relaxing": "LaN, LaN at 2.6 Å", "on_the_relaxed_bare_face": "each element's outermost atom lies at a depth of 0.0 Å for La and 0.2 Å for N", "hse06_gap_eV": 0.64, "r2scan_rvv10_gap_without_spin_orbit_coupling_eV": 0.13, "spin_orbit_coupling_included": true, "bare_ionisation_energy_eV": 3.47, "bare_electron_affinity_eV": 2.82}, "film": {"formula": "MnS", "space_group": "Fm-3m", "lattice_lengths_A": [5.145, 5.145, 5.145], "face": "(100)", "cells_in_the_ending": 1, "outer_planes_before_relaxing": "Mn₂S₂, Mn₂S₂ at 2.6 Å", "on_the_relaxed_bare_face": "each element's outermost atom lies at a depth of 0.0 Å for S and 0.2 Å for Mn", "space_group_note": "The group is that without the spins. The cell was relaxed in a magnetic order of lower symmetry.", "note": "The lattice lengths are the unstrained crystal's, and the bare levels the strained film's.", "hse06_gap_eV": 2.82, "r2scan_rvv10_gap_without_spin_orbit_coupling_eV": 1.64, "spin_orbit_coupling_included": false, "bare_ionisation_energy_eV": 5.29, "bare_electron_affinity_eV": 2.47}, "fit": "1 cell of MnS(100) on 2 of LaN(100), with [011] along [011], in 28.0 Å² and 64 atoms; the film is strained by +3.0% and +2.6% in the plane and −1.3% along its normal", "values": {"valence_offset_eV": 0.45, "conduction_offset_eV": 2.63, "work_of_separation_J_per_m2": 1.37, "shortest_distance_across_A": 2.32, "interface_dipole_eV": 2.28, "alignment": "staggered (type II), with the lower conduction edge in LaN and the higher valence edge in MnS"}, "standard_errors": {"valence_offset_eV": 0.2, "conduction_offset_eV": 0.2, "interface_dipole_eV": 0.2}, "definitions": {"valence_offset_eV": "The film's valence edge less the substrate's.", "conduction_offset_eV": "The film's conduction edge less the substrate's.", "work_of_separation_J_per_m2": "The energy to part the interface into two relaxed slabs, with the film still strained.", "shortest_distance_across_A": "The shortest distance between an atom of the substrate and one of the film.", "interface_dipole_eV": "How far joining raises the film's levels against the substrate's, from where a common vacuum level puts them.", "standard_errors": "Rough allowances for tied endings, a field in a slab, charge in r²SCAN's bands or a semimetal's gap on the k-mesh. They aren't statistical, and leave out the method's own error."}, "search": ["the learned potential PET-MAD, with D3's dispersion, relaxed 32 placings, and has a work of separation of 1.54 J/m² for this one", "LaN ends, before relaxing and in one cell of its face, in LaN, LaN at 2.6 Å", "MnS ends, before relaxing and in one cell of its face, in Mn₂S₂, Mn₂S₂ at 2.6 Å", "the potential has no spin, and was given Mg in place of Mn"], "other_endings": [], "bonding": "shortest distance across 2.32 Å (Mn–N, the film's atom first); contacts within 1.17 times their covalent radii and 0.7 Å of both atoms' shortest: Mn–N 7.1 per nm² at 2.32–2.34 Å, S–La 7.1 per nm² at 2.75 Å", "magnetism": ["bulk MnS is antiferromagnetic, with 4.3 µB on Mn, which came lowest from 3 collinear starts in VASP's r²SCAN before it was relaxed, by 76 meV for each magnetic atom; longer and non-collinear orders weren't tried, and the real crystal's may differ", "in our DFT code's spheres, which differ from VASP's, its magnetic atoms nearest the interface have 4.2 µB on Mn, against 4.3 µB on Mn at the bare face; inside the slab they have 4.3 µB on Mn", "MnS's cells are counted as magnetic ones, and its slab's moments needn't cancel", "with spins started as in the bulk, the joined cell has 0.0 µB, and its parts 0.0"], "moments_of_the_structures_atoms_bohr_magnetons": [-0.0, -0.0, -0.0, 0.0, -0.0, 0.0, 0.0, 0.0, -0.0, 0.0, 0.0, -0.0, 0.0, 0.0, -0.0, 0.0, 0.01, -0.01, -0.0, -0.0, -0.0, 0.0, -0.0, -0.0, -0.0, 0.0, -0.0, -0.0, -0.0, 0.0, -0.0, -0.0, 0.0, -0.0, -0.01, 0.01, 4.31, 0.02, -4.31, -0.02, 4.34, -0.01, -4.34, 0.01, 4.3, 0.0, -4.3, -0.0, 4.3, -0.0, -4.3, 0.0, 4.3, -0.0, -4.3, 0.0, 4.24, -0.0, -4.24, 0.0, 4.16, -0.01, -4.18, 0.01], "structure": {"cell_A": [[3.741, 0.0, 0.0], [0.0, 7.481, 0.0], [0.0, 0.0, 53.76]], "symbols": "La N La N La N La N La N La N La N La N La N La N La N La N La N La N La N La N La N La N Mn S Mn S Mn S Mn S Mn S Mn S Mn S Mn S Mn S Mn S Mn S Mn S Mn S Mn S", "substrate_atoms": 36, "positions_from_the_learned_potential_A": [[0.0, 0.0, 7.44], [1.86, 1.86, 7.53], [1.87, 1.87, 9.96], [3.74, 0.0, 9.88], [0.0, 0.0, 12.56], [1.87, 1.87, 12.56], [1.87, 1.87, 15.2], [0.0, 0.0, 15.2], [0.0, 0.0, 17.85], [1.87, 1.87, 17.85], [1.87, 1.87, 20.49], [0.0, -0.0, 20.49], [0.0, 0.0, 23.14], [1.87, 1.87, 23.14], [1.87, 1.87, 25.71], [3.73, 7.48, 25.7], [3.74, 7.47, 28.25], [1.88, 1.88, 28.3], [0.0, 3.74, 7.44], [1.86, 5.6, 7.53], [1.87, 5.61, 9.96], [3.74, 3.74, 9.88], [0.0, 3.74, 12.56], [1.87, 5.61, 12.56], [1.87, 5.61, 15.2], [-0.0, 3.74, 15.2], [-0.0, 3.74, 17.85], [1.87, 5.61, 17.85], [1.87, 5.61, 20.49], [0.0, 3.74, 20.49], [-0.0, 3.74, 23.14], [1.87, 5.61, 23.14], [1.87, 5.61, 25.71], [3.74, 3.74, 25.7], [3.74, 3.73, 28.24], [1.88, 5.62, 28.31], [1.88, 1.91, 46.15], [0.01, 0.04, 46.32], [1.88, 5.65, 46.15], [0.01, 3.78, 46.32], [0.01, 0.04, 43.74], [1.88, 5.65, 43.66], [0.01, 3.78, 43.74], [1.88, 1.91, 43.66], [1.88, 5.65, 41.13], [0.01, 3.78, 41.13], [1.88, 1.91, 41.13], [0.01, 0.04, 41.13], [0.01, 3.77, 38.59], [1.88, 1.9, 38.59], [0.01, 0.03, 38.59], [1.88, 5.64, 38.59], [1.88, 1.88, 36.05], [0.01, 0.01, 36.05], [1.88, 5.62, 36.05], [0.01, 3.75, 36.05], [0.01, 0.01, 33.54], [1.88, 5.62, 33.46], [0.01, 3.75, 33.54], [1.88, 1.88, 33.46], [1.88, 5.62, 30.74], [0.01, 3.75, 31.03], [1.88, 1.88, 30.75], [0.01, 0.01, 31.03]], "relaxed_positions_A": [[0.0, 0.0, 7.44], [1.86, 1.86, 7.53], [1.87, 1.87, 9.96], [3.74, 0.0, 9.88], [0.0, 0.0, 12.56], [1.87, 1.87, 12.56], [1.87, 1.87, 15.2], [0.0, 0.0, 15.2], [0.0, 0.0, 17.85], [1.87, 1.87, 17.85], [1.87, 1.87, 20.49], [0.0, 0.0, 20.49], [0.0, 0.0, 23.14], [1.87, 1.87, 23.14], [1.87, 1.86, 25.76], [3.74, 7.49, 25.76], [3.74, 7.47, 28.36], [1.88, 1.88, 28.38], [0.0, 3.74, 7.44], [1.86, 5.6, 7.53], [1.87, 5.61, 9.96], [3.74, 3.74, 9.88], [0.0, 3.74, 12.56], [1.87, 5.61, 12.56], [1.87, 5.61, 15.2], [0.0, 3.74, 15.2], [0.0, 3.74, 17.85], [1.87, 5.61, 17.85], [1.87, 5.61, 20.49], [0.0, 3.74, 20.49], [0.0, 3.74, 23.14], [1.87, 5.61, 23.14], [1.87, 5.6, 25.76], [3.74, 3.75, 25.76], [3.74, 3.73, 28.36], [1.88, 5.62, 28.38], [1.88, 1.96, 46.13], [0.01, 0.08, 46.31], [1.88, 5.7, 46.13], [0.01, 3.82, 46.31], [0.01, 0.08, 43.72], [1.88, 5.69, 43.65], [0.01, 3.82, 43.72], [1.88, 1.95, 43.65], [1.88, 5.7, 41.12], [0.01, 3.83, 41.12], [1.88, 1.96, 41.12], [0.01, 0.09, 41.12], [0.01, 3.81, 38.58], [1.88, 1.94, 38.58], [0.01, 0.07, 38.58], [1.88, 5.68, 38.58], [1.88, 1.92, 36.04], [0.01, 0.05, 36.04], [1.88, 5.66, 36.04], [0.01, 3.79, 36.04], [0.01, -0.02, 33.57], [1.88, 5.63, 33.47], [0.01, 3.72, 33.57], [1.88, 1.89, 33.47], [1.88, 5.61, 30.71], [0.01, 3.77, 31.1], [1.88, 1.87, 30.72], [0.01, 0.03, 31.1]], "largest_force_eV_per_A": 0.055}, "notes_on_the_results": {"warnings": ["In r²SCAN's narrower gaps the two crystals' bands overlap, so charge that passes between them may make the offsets too small."]}, "run_times": ["structure search with the learned potential PET-MAD and D3 (64 atoms): 119 s on 16 vCPUs (Intel Xeon).", "r²SCAN+rVV10 potentials and edges of a bulk crystal in our DFT code, 2 runs (2 to 4 atoms): 3 to 8 s each on 16 vCPUs (AMD EPYC).", "HSE06 band edges of a bulk crystal in our DFT code, 2 runs (2 to 4 atoms): 4 to 10 s each on 16 vCPUs (AMD EPYC, Intel Xeon).", "r²SCAN+rVV10 relaxation of a slab in our DFT code, 3 runs (28 to 64 atoms): 40 to 395 s each on 16 vCPUs (AMD EPYC).", "r²SCAN+rVV10 single point of a slab in our DFT code, 3 runs (28 to 64 atoms): 31 to 204 s each on 16 vCPUs (AMD EPYC)."]}